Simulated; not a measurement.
{"formula": "Sr3CaTa2O9", "space_group": "P2_1/c", "property": "band gap", "method": {"name": "HSE06, without phonons or spin–orbit coupling, but for the values that name the coupling", "program": "dft"}, "notes": ["The change that spin–orbit coupling makes to the gap is from HSE06 made self-consistent with it.", "Coordinates of k are in the reciprocal axes of the conventional cell."], "structure": {"cell": {"a": 14.228, "b": 5.806, "c": 9.969, "beta": 90.19}, "sites": [["Sr", "4e", 0.0831, 0.0373, 0.3354], ["Sr", "4e", 0.2522, 0.5313, 0.508], ["Sr", "4e", 0.4114, 0.0327, 0.6672], ["Ca", "2a", 0, 0, 0], ["Ca", "2b", 0.5, 0, 0], ["Ta", "4e", 0.1645, 0.5052, 0.1719], ["Ta", "4e", 0.3348, 0.0037, 0.3388], ["O", "4e", 0.0663, 0.1891, 0.6035], ["O", "4e", 0.093, 0.7225, 0.6342], ["O", "4e", 0.1193, 0.0231, 0.8517], ["O", "4e", 0.2267, 0.5153, 0.9837], ["O", "4e", 0.2509, 0.2184, 0.2186], ["O", "4e", 0.273, 0.7231, 0.2408], ["O", "4e", 0.3797, 0.2277, 0.9304], ["O", "4e", 0.4043, 0.6989, 0.9536], ["O", "4e", 0.4333, 0.0203, 0.2082]], "relaxed_in": "r²SCAN", "starting_structure": "a guess, made by putting other elements into another crystal's structure, and relaxing or resizing it with learned potentials"}, "values": {"band_gap_eV": 5.38, "gap_type": "direct", "valence_top_at": "Γ", "conduction_bottom_at": "Γ", "least_direct_gap_eV": 5.38, "band_gap_with_spin_orbit_eV": 5.31, "least_direct_gap_with_spin_orbit_eV": 5.31}, "ground_state": {"method": "r²SCAN", "program": "dft", "energy_above_hull_meV_per_atom": 0, "band_gap_eV": 4.31, "band_gap_with_spin_orbit_eV": 4.22, "magnetic_order": "none"}, "notes_on_the_results": {"notes": ["The valence bands are as high at the zone-boundary point k = (0.5, 0, 0), to within 0.01 eV."], "on_the_method": {"known_error": "In our tests on 35 oxides of early transition metals to which it gave over 4 eV, HSE06's gap was always wider than the measured one, mostly an edge of absorption, by 1.0 eV on average."}}, "run_times": {"this_property": ["HSE06 single point with band energies, 2 runs (60 atoms): 24 s (6 k-points, bands at 1 k-point) and 59 s (8 k-points, bands at 6 k-points) on 32 vCPUs (AMD EPYC).", "HSE06+SOC single point with band energies (60 atoms, 6 k-points, bands at 1 k-point): 3.0 min on 32 vCPUs (AMD EPYC).", "Together these used 2.3 vCPU-hours."]}}